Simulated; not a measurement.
{"formula": "MnSi3P3", "space_group": "P2_1", "property": "orbital make-up of the electronic states", "method": {"name": "r²SCAN, with Löwdin's projections of the states", "program": "our DFT code", "known_error": "In our tests on 61 crystals, our DFT code and VASP agreed within 0.05 eV on a centre and 1 point on a share nine times in ten, but another choice of orbitals often changes a share by 10 to 60% of itself, and typically moves a centre by 0.1 eV, or by 0.3 for an early metal's d and 0.7 for a metal's p."}, "notes": ["Our DFT code projects the states on free atoms' orbitals, made orthogonal by Löwdin's method, and our own script averages over energy, so counts and shares are approximate.", "A shell's centre is the mean energy of the middle 80% of its filled states, over all its element's atoms, and its marks are the means around their 10% and 90% points. Its count includes its share of the bonds, so a formally empty shell has one too.", "Energies are from the Fermi level, and states are counted down to −12 eV, or −17 for Si 3p and P 3p. A shell may have gaps between its marks, so its centre is a mean and needn't be a level. Weight in a distant band can pull a mark far out, and the centre too.", "Densities of states are of both spins, and are converged to about 5%, except beside narrow peaks and in dips. Those at the Fermi level are averaged over about 0.1 eV, so beside a steep edge they take in its tail.", "The rest of the states lies in shells that aren't named, such as most elements' outer s, or in no orbital, as between the atoms. Most metals' empty p shells aren't projected on, so their neighbours' counts and shares take in part of that weight.", "The remaining notes are on the crystal's structure and ground state.", "r²SCAN can give a metal moments that are too large, or that the real one lacks, and can choose the wrong order."], "caution": "The crystal's structure or ground state is in some doubt; see the notes after the results.", "values": {"filled_shells": {"Mn 3d": {"electrons_per_atom": 5.8, "centre_eV": -2.71, "lower_mark_eV": -4.7, "upper_mark_eV": -0.9}, "Si 3p": {"electrons_per_atom": 2.6, "centre_eV": null, "lower_mark_eV": null, "upper_mark_eV": -1.6}, "P 3p": {"electrons_per_atom": 3.7, "centre_eV": -4.51, "lower_mark_eV": -8.6, "upper_mark_eV": -1.8}}, "states_at_the_fermi_level_per_eV_per_atom": 0.21, "mean_states_per_eV_per_atom_in_ranges_from_the_fermi_level": {"−1.5 to 0 eV": 0.24, "−0.3 to 0 eV": 0.2, "0 to 0.3 eV": 0.27, "0 to 1.5 eV": 0.35}, "shares_at_the_fermi_level_percent": {"Mn 3d": 59, "Si 3p": 16, "P 3p": 13, "the rest": 12}, "states_at_the_fermi_level_per_eV_per_atom_of_its_element": {"Mn 3d": 0.85, "Si 3p": 0.075, "P 3p": 0.063}}, "structure": {"cell": {"a": 6.053, "b": 5.821, "c": 13.038, "beta": 90.05}, "sites": [["Mn", "2a", 0.0015, 0, 0.1258], ["Mn", "2a", 0.4789, 0.5599, 0.3884], ["Si", "2a", 0.0634, 0.0221, 0.4314], ["Si", "2a", 0.0994, 0.8774, 0.9532], ["Si", "2a", 0.1715, -0.0014, 0.6796], ["Si", "2a", 0.3622, 0.4506, 0.9282], ["Si", "2a", 0.3718, 0.4662, 0.2183], ["Si", "2a", 0.4667, 0.4347, 0.6732], ["P", "2a", 0.0229, 0.6094, 0.1761], ["P", "2a", 0.1184, 0.6346, 0.4264], ["P", "2a", 0.1293, 0.6062, 0.7106], ["P", "2a", 0.3622, 0.0754, 0.1816], ["P", "2a", 0.404, 0.1836, 0.4459], ["P", "2a", 0.4466, 0.0577, 0.9291]], "relaxed_in": "r²SCAN", "starting_structure": "a guess, made by putting other elements into another crystal's structure, and relaxing or resizing it with learned potentials"}, "ground_state": {"method": "r²SCAN", "program": "our DFT code", "energy_above_hull_meV_per_atom": 83, "magnetic_order": "ferromagnetic", "kind_of_order_is_decided_in_this_method": false}, "notes_on_the_results": {"notes": ["Part of Si 3p lies far down, among the s bands, which pull its lower mark down to −11.8 eV, and can pull its centre too, which comes out at −4.90 eV, so neither is given as a value.", "Within 1.5 eV of the Fermi level the density of states, per eV and atom and averaged over about 0.1 eV, is highest (0.53) at +0.75 eV. It stays above half of that from +0.18 to +1.13 eV. Within 1.5 eV of the Fermi level it is lowest (0.031) at −0.80 eV.", "The remaining notes are on the crystal's structure and ground state.", "The magnetic order is undecided, since the lowest states are too close to rank with confidence."]}, "run_times": {"this_property": ["Our DFT code, r²SCAN single point with density of states (28 atoms, 108 k-points, 605-point k-mesh for the density of states, spin-polarised): 6.0 min on 16 vCPUs (AMD EPYC)."]}}